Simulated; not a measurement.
{"formula": "Zn2B2O5", "space_group": "P-1", "property": "effective masses", "method": {"name": "r²SCAN without spin–orbit coupling or phonons, as the bare bands' conductivity masses, averaged over each edge's carriers at 300 K", "program": "The DFT code and BoltzTraP2 26.3.1", "known_error": "We have no test on bands as narrow as its holes', whose masses depend strongly on the functional, and whose real carriers often hop as small polarons, while in our tests the electrons' masses of 12 semiconductors were 8% off HSE06's."}, "notes": ["A carrier's mass is the harmonic mean over directions.", "The distance to the next band is the least at one k-point, among the states within 0.1 eV of the edge.", "Coordinates of k are in the reciprocal axes of the conventional cell.", "The remaining notes are on the crystal's structure and ground state.", "The gap in r²SCAN is typically 20 to 30% too narrow, by our tests."], "structure": {"cell": {"a": 3.157, "b": 6.106, "c": 9.281, "alpha": 103.92, "beta": 90.57, "gamma": 92.78}, "sites": [["Zn", "2i", 0.2348, 0.3642, 0.0989], ["Zn", "2i", 0.2522, 0.7832, 0.6375], ["B", "2i", 0.3218, 0.3181, 0.6441], ["B", "2i", 0.3172, 0.8797, 0.1695], ["O", "2i", 0.1805, 0.0886, 0.1791], ["O", "2i", 0.2483, 0.275, 0.4961], ["O", "2i", 0.2621, 0.6946, 0.0534], ["O", "2i", 0.2757, 0.5235, 0.7395], ["O", "2i", 0.4657, 0.1392, 0.6996]], "relaxed_in": "r²SCAN", "starting_structure": "a guess, made by putting other elements into another crystal's structure, and relaxing or resizing it with learned potentials"}, "values": {"electron_mass_mₑ": 0.44, "electron_masses_by_direction_mₑ": {"at 9° from the normal to the bc plane": 0.39, "at 8° from c": 0.47, "at 10° from the normal to the ac plane": 0.49}, "electron_density_of_states_mass_mₑ": 0.44, "effective_density_of_conduction_states_at_300_K_per_cm3": 7.4e+18, "conduction_bottom_at": "Γ", "distance_to_the_next_conduction_band_eV": 1.9, "hole_mass_mₑ": 6.2, "hole_masses_by_direction_mₑ": {"at 7° from b": 4.9, "at 10° from the normal to the ab plane": 5.0, "at 13° from the normal to the bc plane": 12}, "hole_density_of_states_mass_mₑ": 16, "effective_density_of_valence_states_at_300_K_per_cm3": 1.5e+21, "valence_top_at": "near k = (0.12, 0.14, −0.26)", "distance_to_the_next_valence_band_eV": 0.0}, "ground_state": {"method": "r²SCAN", "program": "dft", "energy_above_hull_meV_per_atom": 53, "magnetic_order": "none"}, "run_times": {"this_property": ["r²SCAN single point with band energies, 5 runs (18 atoms, 60 k-points): from 10 s (bands at 170 k-points) to 12 s (bands at 320 k-points) on 16 vCPUs (AMD EPYC), summing to 55 s.", "r²SCAN single point with band energies (18 atoms, 60 k-points, bands at 1 k-point): 9 s on 4 vCPUs (AMD EPYC).", "BoltzTraP2, band interpolation and Boltzmann transport (18 atoms, 7 bands, 701 irreducible k-points): 13 s on 4 vCPUs (AMD EPYC).", "Together these used 16 vCPU-minutes."]}}